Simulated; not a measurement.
{"property": "local vibrational modes of a defect", "host": "4H-SiC", "formula": "SiC", "defect": "N on a site of C paired with an interstitial N", "symbol": "N_C–N_i", "charge": "0", "space_group_of_the_host": "P6_3mc", "series": ["Local modes of N on a site of C paired with another defect, in 4H-SiC", "Local modes of N_C–N_i in 4H-SiC, by charge", "Local modes of N_C–N_i(0) across hosts"], "method": "Every value is calculated by DFT, and not measured, in the plane-wave PAW program VASP 6.6.1, and is in the meta-GGA r²SCAN unless it's under another method's name. The cell has 96 sites, on the lattice of r²SCAN in our DFT code, with one mean-value k-point, a cutoff of 500 eV and the PAW files C_GW_new, N_GW_new and Si. Each run began with a rough one in PBEsol. The form and spin that it starts from were the lowest at this charge in HSE06, in a search of many sites, shapes and spins in our DFT code, on an earlier build, in which this charge is stable for some Fermi levels. That leaves out states whose carrier spreads into the host's bands. Such a search misses a lower form in about 4% of cases. r²SCAN relaxed that start, and moved each light atom (N#2 and N#1) by ±0.02 Å along three axes. The other force constants began as the perfect supercell's in r²SCAN, with guessed springs for new bonds. Those that a local mode needs were then calculated, by further moves along it, until at least 95% of it lay along calculated moves. That analysis is by our own code. To compare methods, the screened hybrid HSE06 and the GGAs PBEsol and RPBE were each set to relax the defect in that cell, and to move it there along the highest of those modes, up to three (only the highest of a degenerate set), allowing for a small change in their shape. All keep that one lattice. Each method's own would change its values. There is no dispersion term, spin–orbit coupling, temperature or zero-point expansion of the lattice.", "lab_check": "For modes of heavier atoms, r²SCAN passed a check against 45 measured lines in semiconductors, with none in an oxide. It found no mode for one. Its harmonic values of the rest were 2.0% off on average and 9% at worst, and its changes between defects in one host were 8% off, with the right sign in 269 of the 270 that were over 3%. HSE06 was about 2% off, and PBEsol and RPBE 3 to 4% too low. Over both H and heavier atoms, 45 isotope shifts were 4.6% off. Most of the measured lines were read in abstracts, reviews and tables, and no mode in a gap of the host's bands was among them.", "known_error": "In 95 defects in oxides, nitrides and other crystals with wide gaps, a cell of about twice this size changed local modes by 0.5% on average and 2.6% at most, but for one that relaxed otherwise. A 2×2×2 k-mesh changed those of about 120 defects by 0.2% on average and 3% at most. Harder PAW files at 950 eV changed 115 defects' modes by 0.5% on average and 7% at most. Moving every atom changed three defects' by at most 0.2%. A mode near a band's edge can count as local in one cell and not in another, and one can be missed if it's weakly localised, above all in a gap, or if it lies mostly on a displaced neighbour. Under 1,000 cm⁻¹ HSE06's values, which come from its forces, are now and then rough. ", "definitions": "A local mode here lies outside the perfect crystal's phonon bands (over 1% above their top, or in a gap and 2.5% clear of them), and has at least 30% of its kinetic energy on the light atoms and their neighbours. The defect's other atoms may have modes of their own, which are given apart, and only where they were calculated and lie over 2% above the bands. The point group is that of the atoms within about 3 Å of the defect, to 0.05 Å. Modes that it makes degenerate are given as one, at their mean, since the cell's shape and its k-points can split them, and can lower the point group too. Wavenumbers are harmonic unless they're called anharmonic, and are for each element's commonest isotope. Whether a mode shows in infrared absorption or Raman scattering isn't calculated. A light atom's force constants and own wavenumbers are with every other atom held, along its three principal axes, and aren't lines of a spectrum. Its quartiles are those of the wavenumbers among which its kinetic energy along that axis is shared once all atoms move. Inside the host's bands these are rough, since they rest mostly on the perfect crystal's force constants, and are no sharp lines. A small v is a vacancy.", "structure_in_r²SCAN": {"shape": "One N lies 0.69 Å from a 4-fold site of C, with 1 N at 1.41 Å and 2 Si at 1.71 Å. One N lies 0.73 Å from a 4-fold site of C, with 1 N at 1.41 Å and 2 Si at 1.69 to 1.71 Å. Those two atoms are 1.41 Å apart.", "point_group": "Cs", "atoms_Å": {"N#1": "0.000 0.000 0.000", "N#2": "0.000 1.211 -0.716", "Si#3": "0.000 0.757 -2.342", "Si#4": "-0.001 2.610 0.265", "Si#5": "-1.600 -0.435 0.429", "Si#6": "1.600 -0.436 0.427"}, "largest_force_left_eV/Å": 0.007}, "electrons_in_r²SCAN": {"net_spin_μB": 0, "least_gap_within_one_spin_at_the_k_point_eV": 2.87, "energies_of_other_net_spins_above_it_unrelaxed_eV": {"2 μB": 2.99}}, "top_of_the_host's_phonon_bands_in_r²SCAN": "956 cm⁻¹, from the force constants of a perfect cell of 160 sites. Those lack the long-range field of the longest longitudinal optical waves, which may lie higher, or in a gap. Without that field a gap among the optical bands can also close, and a mode in it then isn't listed.", "local_modes": [{"r²SCAN_wavenumber_cm⁻¹": 1227, "degeneracy": 1, "lies": "28% above the host's phonon bands", "motion": "It's shared by N#1 and N#2.", "shares_of_its_kinetic_energy": {"N#2": 0.51, "N#1": 0.47}, "moves_for_a_longest_of_1": {"N#1": "0.00 -0.81 0.51", "N#2": "0.00 0.93 -0.37", "Si#4": "0.00 -0.07 -0.07"}, "changes_of_bonds_with_those_moves": {"N#1–N#2": 1.94, "N#2–Si#3": -0.12, "N#2–Si#4": -0.64, "N#1–Si#5": -0.37, "N#1–Si#6": -0.38}, "direction_of_N#2's_move": "68° from the c axis", "isotopes_in_r²SCAN": [{"change": "¹⁵N in place of ¹⁴N at N#2 and N#1", "wavenumber_cm⁻¹": 1186, "shift_cm⁻¹": -40.6}], "by_method_cm⁻¹": {"r²SCAN": 1227, "HSE06": 1279, "PBEsol": 1224, "RPBE": 1208}, "methods'_range_as_%_of_their_mean": 5.7}, {"r²SCAN_wavenumber_cm⁻¹": 1076, "degeneracy": 1, "lies": "13% above the host's phonon bands", "shares_of_its_kinetic_energy": {"N#2": 0.74, "Si#3": 0.13, "Si#4": 0.07}, "moves_for_a_longest_of_1": {"N#1": "-0.02 0.15 -0.06", "N#2": "0.00 0.47 0.88", "Si#3": "0.00 -0.11 -0.28", "Si#4": "0.00 -0.16 -0.14"}, "changes_of_bonds_with_those_moves": {"N#1–N#2": -0.2, "N#2–Si#3": 1.28, "N#2–Si#4": -1.11}, "direction_of_N#2's_move": "28° from the c axis", "isotopes_in_r²SCAN": [{"change": "¹⁵N in place of ¹⁴N at N#2 and N#1", "wavenumber_cm⁻¹": 1049, "shift_cm⁻¹": -27.4}], "by_method_cm⁻¹": {"r²SCAN": 1076, "HSE06": 1081, "PBEsol": 1049, "RPBE": 1052}, "methods'_range_as_%_of_their_mean": 3.0}, {"r²SCAN_wavenumber_cm⁻¹": 1025, "degeneracy": 1, "lies": "7% above the host's phonon bands", "shares_of_its_kinetic_energy": {"N#1": 0.74, "Si#5": 0.1, "Si#6": 0.1}, "moves_for_a_longest_of_1": {"N#1": "1.00 0.00 0.00", "Si#5": "-0.25 -0.03 0.05", "Si#6": "-0.25 0.03 -0.05"}, "changes_of_bonds_with_those_moves": {"N#1–Si#5": 1.19, "N#1–Si#6": -1.19}, "direction_of_N#1's_move": "90° from the c axis", "isotopes_in_r²SCAN": [{"change": "¹⁵N in place of ¹⁴N at N#2 and N#1", "wavenumber_cm⁻¹": 1000, "shift_cm⁻¹": -25.3}], "by_method_cm⁻¹": {"r²SCAN": 1025, "HSE06": 1029, "PBEsol": 995, "RPBE": 1002}, "methods'_range_as_%_of_their_mean": 3.4}, {"r²SCAN_wavenumber_cm⁻¹": 669, "degeneracy": 1, "lies": "in the gap between the host's phonon bands, from 627 to 740 cm⁻¹", "shares_of_its_kinetic_energy": {"N#1": 0.15, "N#2": 0.14, "Si#4": 0.12, "Si#3": 0.12, "Si#5": 0.09, "Si#6": 0.09}, "moves_for_a_longest_of_1": {"N#1": "0.00 -0.81 0.59", "N#2": "0.00 -0.79 0.51", "Si#3": "0.00 -0.07 -0.61", "Si#4": "0.00 0.56 0.27", "Si#5": "0.46 0.20 -0.17", "Si#6": "-0.46 0.20 -0.17"}, "changes_of_bonds_with_those_moves": {"N#2–Si#3": 0.89, "N#2–Si#4": 0.96, "N#1–Si#5": -0.88, "N#1–Si#6": -0.88}, "isotopes_in_r²SCAN": [{"change": "¹⁵N in place of ¹⁴N at N#2 and N#1", "wavenumber_cm⁻¹": 663, "shift_cm⁻¹": -6.4}]}, {"r²SCAN_wavenumber_cm⁻¹": 644, "degeneracy": 1, "lies": "in the gap between the host's phonon bands, from 627 to 740 cm⁻¹", "motion": "It's mostly a motion of other atoms, with under a tenth of its kinetic energy on N#2 and N#1.", "shares_of_its_kinetic_energy": {"Si#5": 0.09, "Si#6": 0.09, "Si#4": 0.07, "Si#3": 0.04}, "moves_for_a_longest_of_1": {"N#1": "0.00 0.02 -0.12", "N#2": "0.00 0.34 -0.28", "Si#3": "-0.01 -0.19 -0.66", "Si#4": "0.01 0.78 0.31", "Si#5": "-0.76 -0.58 0.31", "Si#6": "0.75 -0.58 0.31"}, "changes_of_bonds_with_those_moves": {"N#1–N#2": 0.36, "N#2–Si#3": 0.51, "N#2–Si#4": 0.7, "N#1–Si#5": 0.96, "N#1–Si#6": 0.96}}], "light_atoms_in_r²SCAN": [{"atom": "N#2", "neighbours_Å": {"N#1": 1.406, "Si#3": 1.688, "Si#4": 1.709}, "principal_axes": [{"axis": "0.00 0.95 0.33", "force_constant_eV/Å²": 50.5, "own_wavenumber_cm⁻¹": 990, "quartiles_cm⁻¹": [670, 1080, 1230]}, {"axis": "0.00 0.33 -0.95", "force_constant_eV/Å²": 43.2, "own_wavenumber_cm⁻¹": 916, "quartiles_cm⁻¹": [480, 1080, 1080]}, {"axis": "1.00 0.00 0.00", "force_constant_eV/Å²": 5.96, "own_wavenumber_cm⁻¹": 340, "quartiles_cm⁻¹": [270, 310, 380]}]}, {"atom": "N#1", "neighbours_Å": {"N#2": 1.406, "Si#5": 1.712, "Si#6": 1.713}, "principal_axes": [{"axis": "0.02 -0.84 0.53", "force_constant_eV/Å²": 45.0, "own_wavenumber_cm⁻¹": 935, "quartiles_cm⁻¹": [480, 880, 1230]}, {"axis": "-1.00 -0.02 0.01", "force_constant_eV/Å²": 43.2, "own_wavenumber_cm⁻¹": 916, "quartiles_cm⁻¹": [920, 1030, 1030]}, {"axis": "0.00 0.53 0.85", "force_constant_eV/Å²": 4.39, "own_wavenumber_cm⁻¹": 292, "quartiles_cm⁻¹": [170, 220, 330]}]}], "bonds_by_method_Å": {"N#1–N#2": {"r²SCAN": 1.406, "HSE06": 1.396, "PBEsol": 1.4, "RPBE": 1.409}}, "host_crystal": {"primitive_cell_Å": ["3.0779 0.0000 0.0000", "-1.5390 2.6655 0.0000", "0.0000 0.0000 10.0772"], "supercell_matrices": {"96 sites": [[4, 2, 0], [-2, 2, 0], [1, 2, 1]]}}, "run_times": ["r²SCAN relaxation, force constants and local modes, in VASP, in the small cell (97 atoms): 2,850 s on 16 vCPUs (AMD EPYC).", "HSE06 relaxation and displacements, in VASP, in the small cell (97 atoms): 1,265 s on 32 vCPUs (Intel Xeon).", "PBEsol relaxation and displacements, in VASP, in the small cell (97 atoms): 375 s on 16 vCPUs (AMD EPYC).", "RPBE relaxation and displacements, in VASP, in the small cell (97 atoms): 338 s on 16 vCPUs (Intel Xeon).", "r²SCAN single point at another spin, in VASP, in the small cell (97 atoms): 270 s on 16 vCPUs (AMD EPYC)."]}